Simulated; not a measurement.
{"material": "P-3m1 Ge₂Sb₂Te₅(0001) on Fm-3m CaF₂(111)", "family": "junctions of semiconductors and insulators", "design": {"substrate": "CaF2", "film": "Ge2Sb2Te5", "fit": 1}, "method": "One abrupt interface between two stoichiometric slabs in vacuum, at 0 K, with the film strained to the substrate. Indices are on the axes of each space group's standard setting. Each crystal was relaxed beforehand in r²SCAN+rVV10 in VASP. The learned potential PET-MAD ranked its faces and endings, and with D3 chose the arrangement, and but for magnetic metals and some other magnets set the film's thinning and inner displacements and each slab's far face, which DFT holds as they are. r²SCAN+rVV10 in our DFT code (PAW, 480 eV, dipole correction) relaxed up to 6 Å on each side of the interface, and the same atoms of each slab alone, for up to three pairs of endings. The values are those of the pair with the highest work of separation less the cost of its two cuts, which is the potential's less what the bare slabs gain in DFT. Band edges are those of the unstrained bulk crystals in HSE06, plus any spin–orbit shift from r²SCAN in VASP, lined up by the atoms' potentials in each slab's middle, and followed to the interface along any field there.", "check_against_measurements": {"summary": "The valence offsets were compared with published measurements on 103 pairs, whatever face was measured, and the conduction offsets on 40, many of them derived from measured gaps. They were 0.91 and 0.93 eV off (root mean square). Half of the valence offsets were within 0.38 eV, but 19 missed by over 1 eV, and the worst by 3.9 eV. Sorted afterwards, those with a face that is said to be made neutral by a partly filled plane, or with a warning of a field, did no better than predicting no change, and those with a gap of over 6 eV were about 1.2 eV off. The work and the dipole are unchecked. About a fifth of the library was added after this comparison: most of its magnets, ordered alloys and semimetals, every crystal of over 24 atoms, and those with Pr, Nd or a noble gas.", "properties": {"valence offset": {"bar": "missed, with a mean error in a change of 0.92 eV, against a bar of 0.35 and 1.76 for predicting no change", "least_change_taken_as_resolved": "0.95 eV"}, "conduction offset": {"bar": "missed, with a mean error in a change of 0.70 eV, against a bar of 0.35 and 1.42 for predicting no change", "least_change_taken_as_resolved": "0.95 eV"}}}, "known_limit": "Our DFT code often warns that a k-mesh, which is shifted off Γ, lacks the crystal's symmetry. For 107 bulk crystals with that warning, the HSE06 gaps were within 0.1 eV of VASP's. Its effect on the slabs is untested.", "warnings": ["Spin–orbit coupling may close or invert Ge₂Sb₂Te₅'s gap, which these edges don't allow for, so they may be out by a few tenths of an eV.", "Ge₂Sb₂Te₅ is a small ordered cell, which stands for a crystal whose mixed atoms are usually disordered. Its gap and band edges may differ from a random one's by a few tenths of an eV.", "Nothing tests how far the two crystals would react in time, or whether this interface could be grown. Other faces, endings or oxygen contents can give very different values."], "substrate": {"formula": "CaF2", "space_group": "Fm-3m", "lattice_lengths_A": [5.427, 5.427, 5.427], "face": "(111)", "cells_in_the_ending": 1, "outer_planes_before_relaxing": "F, Ca at 0.8 Å, F at 1.6 Å", "on_the_relaxed_bare_face": "each element's outermost atom lies at a depth of 0.0 Å for F and 0.8 Å for Ca", "hse06_gap_eV": 9.49, "r2scan_rvv10_gap_without_spin_orbit_coupling_eV": 7.94, "spin_orbit_coupling_included": false, "bare_ionisation_energy_eV": 9.65, "bare_electron_affinity_eV": 0.16}, "film": {"formula": "Ge2Sb2Te5", "space_group": "P-3m1", "lattice_lengths_A": [4.243, 4.243, 17.33], "face": "(0001)", "cells_in_the_ending": 1, "outer_planes_before_relaxing": "Te, Sb at 1.7 Å", "on_the_relaxed_bare_face": "each element's outermost atom lies at a depth of 0.0 Å for Te, 1.6 Å for Sb and 5.2 Å for Ge", "note": "The lattice lengths are the unstrained crystal's, and the bare levels the strained film's.", "hse06_gap_eV": 0.33, "r2scan_rvv10_gap_without_spin_orbit_coupling_eV": 0.37, "spin_orbit_coupling_included": true, "bare_ionisation_energy_eV": 4.98, "bare_electron_affinity_eV": 4.65}, "fit": "3 cells of Ge₂Sb₂Te₅(0001) on 4 of CaF₂(111), with [10-10] along [10-1], in 51.0 Å² and 126 atoms; the film is strained by +4.4% and +4.4% in the plane and −4.3% along its normal", "values": {"valence_offset_eV": 4.89, "conduction_offset_eV": -4.27, "work_of_separation_J_per_m2": 0.21, "shortest_distance_across_A": 3.19, "interface_dipole_eV": 0.22, "alignment": "straddling (type I), with the lower conduction edge in Ge₂Sb₂Te₅ and the higher valence edge in Ge₂Sb₂Te₅"}, "standard_errors": {}, "definitions": {"valence_offset_eV": "The film's valence edge less the substrate's.", "conduction_offset_eV": "The film's conduction edge less the substrate's.", "work_of_separation_J_per_m2": "The energy to part the interface into two relaxed slabs, with the film still strained.", "shortest_distance_across_A": "The shortest distance between an atom of the substrate and one of the film.", "interface_dipole_eV": "How far joining raises the film's levels against the substrate's, from where a common vacuum level puts them."}, "search": ["the learned potential PET-MAD, with D3's dispersion, relaxed 32 placings, and has a work of separation of 0.25 J/m² for this one", "CaF₂ ends, before relaxing and in one cell of its face, in F, Ca at 0.8 Å, F at 1.6 Å", "Ge₂Sb₂Te₅ ends, before relaxing and in one cell of its face, in Te, Sb at 1.7 Å"], "other_endings": [], "bonding": "shortest distance across 3.19 Å (Te–F, the film's atom first); contacts within 1.17 times their covalent radii and 0.7 Å of both atoms' shortest: none", "structure": {"cell_A": [[7.675, 0.0, 0.0], [-3.837, 6.647, 0.0], [0.0, 0.0, 64.0]], "symbols": "F Ca F F Ca F F Ca F F Ca F F Ca F F Ca F F Ca F F Ca F F Ca F F Ca F F Ca F F Ca F F Ca F F Ca F F Ca F F Ca F F Ca F F Ca F F Ca F F Ca F F Ca F F Ca F F Ca F F Ca F Te Sb Te Ge Te Ge Te Sb Te Te Sb Te Ge Te Ge Te Sb Te Te Sb Te Ge Te Ge Te Sb Te Te Sb Te Ge Te Ge Te Sb Te Te Sb Te Ge Te Ge Te Sb Te Te Sb Te Ge Te Ge Te Sb Te", "substrate_atoms": 72, "positions_from_the_learned_potential_A": [[0.0, 0.0, 6.72], [1.92, 1.11, 7.53], [0.0, 2.22, 8.32], [1.92, 1.11, 9.86], [-0.0, 2.21, 10.65], [3.84, 6.64, 11.43], [0.0, 2.22, 13.0], [0.0, 0.0, 13.79], [1.92, 1.11, 14.57], [0.0, 0.0, 16.14], [1.92, 1.11, 16.92], [0.0, 2.22, 17.7], [1.92, 1.11, 19.29], [-0.0, 2.21, 20.05], [3.84, 6.64, 20.86], [-0.0, 2.2, 22.41], [3.84, 6.64, 23.18], [1.92, 1.1, 24.03], [-1.91, 3.33, 6.72], [0.0, 4.43, 7.53], [-1.91, 5.54, 8.32], [0.0, 4.43, 9.86], [-1.92, 5.54, 10.65], [5.76, 3.32, 11.43], [-1.92, 5.54, 13.0], [-1.92, 3.32, 13.79], [0.0, 4.43, 14.57], [-1.92, 3.32, 16.14], [-0.0, 4.43, 16.92], [-1.92, 5.54, 17.7], [-0.0, 4.43, 19.29], [-1.92, 5.54, 20.05], [5.75, 3.32, 20.86], [-1.92, 5.54, 22.41], [5.75, 3.32, 23.15], [0.01, 4.39, 23.99], [3.84, 0.0, 6.72], [5.76, 1.11, 7.53], [3.84, 2.22, 8.32], [5.76, 1.11, 9.86], [3.83, 2.21, 10.65], [0.0, 6.64, 11.43], [3.84, 2.22, 13.0], [3.84, -0.0, 13.79], [5.76, 1.11, 14.57], [3.84, -0.0, 16.14], [5.76, 1.11, 16.92], [3.84, 2.22, 17.7], [5.76, 1.11, 19.29], [3.83, 2.21, 20.05], [0.0, 6.65, 20.86], [3.83, 2.21, 22.4], [-0.01, 6.64, 23.18], [5.72, 1.11, 24.01], [1.92, 3.33, 6.72], [3.84, 4.43, 7.53], [1.92, 5.54, 8.32], [3.84, 4.43, 9.86], [1.92, 5.54, 10.65], [1.92, 3.32, 11.43], [1.92, 5.54, 13.0], [1.92, 3.32, 13.79], [3.84, 4.43, 14.57], [1.92, 3.32, 16.14], [3.84, 4.43, 16.92], [1.92, 5.54, 17.7], [3.84, 4.43, 19.29], [1.92, 5.54, 20.05], [1.91, 3.32, 20.86], [1.92, 5.54, 22.41], [1.92, 3.32, 23.17], [3.86, 4.45, 24.01], [4.35, 1.0, 57.28], [5.46, 3.19, 55.66], [6.92, 1.0, 53.71], [4.1, 0.96, 52.06], [5.64, 3.21, 50.38], [6.67, 0.96, 48.72], [4.35, 1.0, 47.08], [5.47, 3.18, 45.15], [6.88, 0.99, 43.53], [4.31, 0.99, 40.65], [5.45, 3.18, 39.04], [6.9, 0.99, 37.1], [4.1, 0.96, 35.48], [5.64, 3.21, 33.79], [6.67, 0.96, 32.13], [4.4, 1.02, 30.49], [5.5, 3.19, 28.55], [6.99, 0.96, 26.91], [4.35, 5.43, 57.28], [1.62, 0.98, 55.66], [-0.75, 5.43, 53.71], [4.1, 5.39, 52.06], [1.8, 1.0, 50.38], [-1.01, 5.39, 48.72], [4.35, 5.43, 47.08], [1.64, 0.97, 45.15], [-0.8, 5.42, 43.53], [4.31, 5.42, 40.65], [1.61, 0.97, 39.04], [-0.77, 5.42, 37.1], [4.1, 5.39, 35.48], [1.8, 1.0, 33.79], [-1.01, 5.39, 32.13], [4.37, 5.37, 30.49], [1.68, 0.97, 28.55], [-0.77, 5.51, 26.94], [0.51, 3.21, 57.28], [1.62, 5.41, 55.66], [3.08, 3.22, 53.71], [0.26, 3.17, 52.06], [1.8, 5.43, 50.38], [2.83, 3.17, 48.72], [0.51, 3.21, 47.08], [1.64, 5.4, 45.15], [3.04, 3.2, 43.53], [0.47, 3.2, 40.65], [1.61, 5.4, 39.04], [3.06, 3.21, 37.1], [0.26, 3.17, 35.48], [1.8, 5.43, 33.79], [2.83, 3.17, 32.13], [0.51, 3.26, 30.49], [1.68, 5.41, 28.54], [3.02, 3.17, 26.96]], "relaxed_positions_A": [[0.0, 0.0, 6.72], [1.92, 1.11, 7.53], [0.0, 2.22, 8.32], [1.92, 1.11, 9.86], [-0.0, 2.21, 10.65], [3.84, 6.64, 11.43], [0.0, 2.22, 13.0], [0.0, 0.0, 13.79], [1.92, 1.11, 14.57], [0.0, 0.0, 16.14], [1.92, 1.11, 16.92], [0.0, 2.22, 17.7], [1.92, 1.11, 19.27], [-0.0, 2.21, 20.05], [3.84, 6.64, 20.84], [-0.0, 2.2, 22.38], [3.84, 6.65, 23.17], [1.92, 1.11, 23.97], [-1.91, 3.33, 6.72], [0.0, 4.43, 7.53], [-1.91, 5.54, 8.32], [0.0, 4.43, 9.86], [-1.92, 5.54, 10.65], [5.76, 3.32, 11.43], [-1.92, 5.54, 13.0], [-1.92, 3.32, 13.79], [0.0, 4.43, 14.57], [-1.92, 3.32, 16.14], [0.0, 4.43, 16.92], [-1.92, 5.54, 17.7], [-0.0, 4.43, 19.27], [-1.92, 5.54, 20.05], [5.76, 3.32, 20.83], [-1.92, 5.54, 22.38], [5.75, 3.32, 23.15], [0.01, 4.4, 23.93], [3.84, 0.0, 6.72], [5.76, 1.11, 7.53], [3.84, 2.22, 8.32], [5.76, 1.11, 9.86], [3.83, 2.21, 10.65], [0.0, 6.64, 11.43], [3.84, 2.22, 13.0], [3.84, 0.0, 13.79], [5.76, 1.11, 14.57], [3.84, 0.0, 16.14], [5.76, 1.11, 16.92], [3.84, 2.22, 17.7], [5.76, 1.11, 19.27], [3.84, 2.21, 20.05], [-0.0, 6.65, 20.84], [3.83, 2.22, 22.37], [-0.01, 6.64, 23.17], [5.72, 1.12, 23.95], [1.92, 3.33, 6.72], [3.84, 4.43, 7.53], [1.92, 5.54, 8.32], [3.84, 4.43, 9.86], [1.92, 5.54, 10.65], [1.92, 3.32, 11.43], [1.92, 5.54, 13.0], [1.92, 3.32, 13.79], [3.84, 4.43, 14.57], [1.92, 3.32, 16.14], [3.84, 4.43, 16.92], [1.92, 5.54, 17.7], [3.84, 4.43, 19.27], [1.92, 5.54, 20.05], [1.92, 3.32, 20.84], [1.92, 5.54, 22.39], [1.92, 3.32, 23.16], [3.86, 4.45, 23.94], [4.36, 1.0, 57.25], [5.47, 3.2, 55.63], [6.93, 1.01, 53.68], [4.1, 0.96, 52.03], [5.65, 3.22, 50.35], [6.67, 0.96, 48.68], [4.36, 1.0, 47.05], [5.48, 3.19, 45.12], [6.88, 1.0, 43.49], [4.32, 0.99, 40.61], [5.45, 3.19, 39.01], [6.91, 1.0, 37.06], [4.1, 0.96, 35.45], [5.65, 3.22, 33.76], [6.67, 0.96, 32.1], [4.41, 1.03, 30.46], [5.48, 3.19, 28.54], [6.99, 0.99, 26.87], [4.36, 5.43, 57.25], [1.63, 0.99, 55.63], [-0.75, 5.44, 53.68], [4.1, 5.39, 52.03], [1.81, 1.01, 50.35], [-1.0, 5.39, 48.68], [4.36, 5.44, 47.05], [1.64, 0.97, 45.12], [-0.79, 5.43, 43.49], [4.32, 5.43, 40.61], [1.61, 0.98, 39.01], [-0.77, 5.43, 37.06], [4.1, 5.39, 35.45], [1.81, 1.01, 33.76], [-1.0, 5.39, 32.1], [4.38, 5.39, 30.47], [1.68, 0.97, 28.5], [-0.76, 5.52, 26.89], [0.52, 3.22, 57.25], [1.63, 5.42, 55.63], [3.09, 3.22, 53.68], [0.26, 3.18, 52.03], [1.81, 5.44, 50.35], [2.84, 3.18, 48.68], [0.52, 3.22, 47.05], [1.64, 5.4, 45.12], [3.05, 3.21, 43.49], [0.48, 3.21, 40.61], [1.61, 5.41, 39.01], [3.07, 3.22, 37.06], [0.26, 3.18, 35.45], [1.81, 5.44, 33.76], [2.84, 3.18, 32.1], [0.53, 3.27, 30.47], [1.66, 5.42, 28.51], [3.06, 3.17, 26.91]], "largest_force_eV_per_A": 0.048}, "run_times": ["structure search with the learned potential PET-MAD and D3 (126 atoms): 146 s on 16 vCPUs (Intel Xeon).", "r²SCAN+rVV10 potentials and edges of a bulk crystal in our DFT code, 2 runs (3 to 9 atoms): 9 s each on 16 vCPUs (AMD EPYC, Intel Xeon).", "HSE06 band edges of a bulk crystal in our DFT code, 2 runs (3 to 9 atoms): 5 to 17 s each on 16 vCPUs (AMD EPYC, Intel Xeon).", "r²SCAN+rVV10 relaxation of a slab in our DFT code, 3 runs (54 to 126 atoms): 115 to 1,750 s each on 16 vCPUs (AMD EPYC).", "r²SCAN+rVV10 single point of a slab in our DFT code, 3 runs (54 to 126 atoms): 54 to 276 s each on 16 vCPUs (AMD EPYC, Intel Xeon)."]}